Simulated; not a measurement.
{"formula": "La3Ru4Si12", "space_group": "Cmce", "property": "orbital make-up of the electronic states", "method": {"name": "r²SCAN, with Löwdin's projections of the states", "program": "our DFT code", "known_error": "In our tests on 61 crystals, our DFT code and VASP agreed within 0.05 eV on a centre and 1 point on a share nine times in ten, but another choice of orbitals often changes a share by 10 to 60% of itself, and typically moves a centre by 0.1 eV, or by 0.3 for an early metal's d and 0.7 for a metal's p."}, "notes": ["Our DFT code projects the states on free atoms' orbitals, made orthogonal by Löwdin's method, and our own script averages over energy, so counts and shares are approximate.", "A shell's centre is the mean energy of the middle 80% of its filled states, over all its element's atoms, and its marks are the means around their 10% and 90% points. Its count includes its share of the bonds, so a formally empty shell has one too.", "Energies are from the Fermi level, and states are counted down to −12 eV, or −17 for La 5d and Si 3p. A shell may have gaps between its marks, so its centre is a mean and needn't be a level. Weight in a distant band can pull a mark far out, and the centre too.", "Densities of states are of both spins, and are converged to about 5%, except beside narrow peaks and in dips. Those at the Fermi level are averaged over about 0.1 eV, so beside a steep edge they take in its tail.", "The rest of the states lies in shells that aren't named, such as most elements' outer s, or in no orbital, as between the atoms. Most metals' empty p shells aren't projected on, so their neighbours' counts and shares take in part of that weight.", "The d shell of La is wide enough to take in part of the neighbours' states, so its weight in the filled states and at the Fermi level can be too high.", "The f shell of La is empty in the free atom, so its count is mixed in from other states, and its weight in the filled states and at the Fermi level depends much on the projection."], "values": {"filled_shells": {"La 5d": {"electrons_per_atom": 2.3, "centre_eV": -3.66, "lower_mark_eV": -8.5, "upper_mark_eV": -1.1}, "La 4f": {"electrons_per_atom": 0.2, "centre_eV": -2.37, "lower_mark_eV": -5.8, "upper_mark_eV": -0.5}, "Ru 4d": {"electrons_per_atom": 7.5, "centre_eV": -2.93, "lower_mark_eV": -5.5, "upper_mark_eV": -1.2}, "Si 3p": {"electrons_per_atom": 2.6, "centre_eV": -4.23, "lower_mark_eV": -9.2, "upper_mark_eV": -1.4}}, "states_at_the_fermi_level_per_eV_per_atom": 0.24, "mean_states_per_eV_per_atom_in_ranges_from_the_fermi_level": {"−1.5 to 0 eV": 0.36, "−0.3 to 0 eV": 0.18, "0 to 0.3 eV": 0.22, "0 to 1.5 eV": 0.42}, "shares_at_the_fermi_level_percent": {"Ru 4d": 33, "Si 3p": 32, "La 5d": 19, "La 4f": 4, "the rest": 12}, "states_at_the_fermi_level_per_eV_per_atom_of_its_element": {"La 5d": 0.3, "La 4f": 0.06, "Ru 4d": 0.38, "Si 3p": 0.12}}, "structure": {"cell": {"a": 18.662, "b": 8.314, "c": 8.317}, "sites": [["La", "4a", 0, 0, 0], ["La", "8e", 0.25, 0.2464, 0.25], ["Ru", "8d", 0.1673, 0, 0], ["Ru", "8f", 0, 0.1251, 0.6251], ["Si", "8d", 0.2948, 0, 0], ["Si", "8f", 0, 0.1639, 0.3361], ["Si", "16g", 0.1167, 0.0038, 0.7241], ["Si", "16g", 0.1167, 0.2241, 0.5041]], "relaxed_in": "r²SCAN", "starting_structure": "a guess, made by putting other elements into another crystal's structure, and relaxing or resizing it with learned potentials"}, "ground_state": {"method": "r²SCAN", "program": "our DFT code", "energy_above_hull_meV_per_atom": 65, "magnetic_order": "none"}, "notes_on_the_results": {"notes": ["Within 1.5 eV of the Fermi level the density of states, per eV and atom and averaged over about 0.1 eV, is highest (0.71) at the lower end of that range. Within 1.5 eV of the Fermi level it is lowest (0.050) at −0.30 eV."]}, "run_times": {"this_property": ["Our DFT code, r²SCAN single point with density of states (38 atoms, 5×5×5 k-mesh, 648-point k-mesh for the density of states): 3.0 min on 16 vCPUs (Intel Xeon)."]}}